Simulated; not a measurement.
{"subject": "Segregation of Si to the Σ5 (210)[001] symmetric tilt boundary of Rh (fcc)", "series": ["Guests at the Σ5 (210)[001] symmetric tilt boundary of Rh (fcc), in which the guest changes", "Si at the grain boundaries of Rh (fcc), in which the boundary changes", "Si at the Σ5 (210)[001] symmetric tilt boundary of fcc metals, in which the host changes"], "method": "Plane-wave PAW r²SCAN, at a cutoff of 450 eV, with no spin–orbit coupling, zero-point energy or entropy. The periodic cell has 150 sites and one guest for every 0.81 nm² of the boundary, 8.5 Å from its images. Its size is fixed, and its second boundary, whose atoms are held, is 13.1 Å away. The learned potential PET-MAD proposed forms at the boundary from 62 starts. r²SCAN relaxed 8 of those forms, mostly the likeliest to be lowest. The perfect crystal, in a cell of 108 sites, was searched likewise. The starts had the guest both on sites and in holes, and an atom that it replaces goes to the perfect crystal. A guest beside a vacancy wasn't tried, and a large one may lie lower there. Relaxations ran to 0.015 eV/Å, looser than the program's default, on 5 k-points with a Gaussian smearing of 0.25 eV. Each energy is a single point on 25 k-points, at a smearing of 0.15 eV, with a search for lower electronic states, extrapolated to no smearing. In those the program solves a few k-points and interpolates to the rest, which isn't its default, and the search's trials take a coarser mesh. The other cells' meshes are about as dense. The other methods are such single points on r²SCAN's lowest structures, scaled to their own volume of Rh: PBEsol (360 eV, lengths × 0.9943) and RPBE (360 eV, lengths × 1.0142). Neighbours are an element's atoms up to 1.25 times as far as its nearest. A segregation energy is a form's energy less that of the guest's lowest form in the perfect crystal, so a negative one means that the boundary binds it. Whether the guest would dissolve or precipitate isn't tested.", "known_errors": "In our tests on 14 cases in metals, twice the area moved the lowest segregation energy by 0.04 eV on average (6% of the mean size, and at most 0.20 eV), and the change in the work of separation by 0.05 eV on average (5% of the mean size, and at most 0.39 eV). Harder searches on other potentials found a form over 0.05 eV lower, in the bulk or at the boundary, in none of 40 random cases, and on the faces in 1 of 40.", "lab_check": "This sort missed its lab check, of segregation energies in metals. Differences between guests' enthalpies in one metal were off by 0.43 eV, or 139% of their measured size. The median of three of our higher-energy boundaries stood for a polycrystal. Ours is the lowest site's energy at 0 K, while a measurement is made hot, and averages over many sites.", "clean_boundary": {"method": "r²SCAN", "crystal": "fcc", "sigma": 5, "disorientation_deg": 36.87, "energy_J_m2": 1.457, "excess_volume_A": 0.38, "work_of_separation_J_m2": 4.15, "roomiest_hole_radius_A": 2.2, "roomiest_hole_radius_in_the_bulk_A": 1.9, "repeat_in_coincidence_cells": 1, "found_by": "A search of 1,798 trials on interatomic potentials, ranked by the learned PET-MAD, varied the grains' slide, the boundary's number of atoms and its repeat, at the crystal's composition. r²SCAN relaxed the lowest candidates, and this is the lowest of those that ended soundly, or the simplest that ties with it."}, "in_the_perfect_crystal": [{"form": "in place of Rh", "r²SCAN": {"site_without_the_guest": {"neighbours": "12 Rh at a mean 2.69 Å", "Voronoi_volume_A3": 13.7}, "guest_to_neighbours_A": {"Rh": [2.66, 2.66, 2.66, 2.66, 2.66, 2.66, 2.66, 2.66, 2.66, 2.66, 2.66, 2.66]}, "guest_Voronoi_volume_A3": 13.3, "largest_move_of_the_host_A": 0.03, "guest_Bader_charge_e": 0.66}}], "at_the_boundary": [{"form": "in place of Rh, 1.1 Å from the plane", "such_places_per_nm2": 6.19, "r²SCAN": {"site_without_the_guest": {"neighbours": "10 Rh at a mean 2.64 Å", "Voronoi_volume_A3": 14.3}, "guest_to_neighbours_A": {"Rh": [2.29, 2.44, 2.46, 2.46, 2.57, 2.57, 2.58, 2.86, 2.86]}, "guest_Voronoi_volume_A3": 13.3, "largest_move_of_the_host_A": 0.19, "guest_Bader_charge_e": 1.0, "segregation_energy_eV": -0.92}}, {"form": "in place of Rh, 1.2 Å from the plane", "such_places_per_nm2": 6.19, "r²SCAN": {"site_without_the_guest": {"neighbours": "10 Rh at a mean 2.65 Å", "Voronoi_volume_A3": 14.4}, "guest_to_neighbours_A": {"Rh": [2.3, 2.44, 2.47, 2.47, 2.56, 2.56, 2.61, 2.8]}, "guest_Voronoi_volume_A3": 13.4, "largest_move_of_the_host_A": 0.19, "guest_Bader_charge_e": 0.99, "segregation_energy_eV": -0.92}}, {"form": "interstitial, on the plane", "such_places_per_nm2": 6.19, "r²SCAN": {"nearest_site_of_the_clean_cell_A": 2.1, "guest_to_neighbours_A": {"Rh": [2.26, 2.26, 2.4, 2.42, 2.42, 2.43, 2.43, 2.69, 2.69]}, "guest_Voronoi_volume_A3": 11.4, "largest_move_of_the_host_A": 0.16, "guest_Bader_charge_e": 1.31, "segregation_energy_eV": -0.86}}, {"form": "in place of Rh, 2.7 Å from the plane (the tightest site)", "such_places_per_nm2": 6.19, "r²SCAN": {"site_without_the_guest": {"neighbours": "12 Rh at a mean 2.69 Å", "Voronoi_volume_A3": 13.7}, "guest_to_neighbours_A": {"Rh": [2.49, 2.49, 2.56, 2.62, 2.62, 2.65, 2.67, 2.67, 2.74, 2.74, 2.78, 2.89]}, "guest_Voronoi_volume_A3": 13.2, "largest_move_of_the_host_A": 0.13, "guest_Bader_charge_e": 0.76, "segregation_energy_eV": -0.16}}, {"form": "interstitial, on the plane", "such_places_per_nm2": 6.19, "r²SCAN": {"nearest_site_of_the_clean_cell_A": 1.87, "guest_to_neighbours_A": {"Rh": [2.2, 2.2, 2.26, 2.26, 2.46, 2.48]}, "guest_Voronoi_volume_A3": 12.3, "largest_move_of_the_host_A": 0.33, "guest_Bader_charge_e": 1.68, "segregation_energy_eV": -0.1}}, {"form": "on a site of Rh, whose atom it has pushed into a hole, 1.8 Å from the plane", "such_places_per_nm2": 6.19, "r²SCAN": {"site_without_the_guest": {"neighbours": "11 Rh at a mean 2.71 Å", "Voronoi_volume_A3": 15.0}, "guest_off_that_site_A": 0.54, "guest_to_neighbours_A": {"Rh": [2.23, 2.3, 2.49, 2.49, 2.5, 2.5, 2.51, 2.71]}, "guest_Voronoi_volume_A3": 12.6, "largest_move_of_the_host_but_for_the_pushed_atom_A": 0.24, "guest_Bader_charge_e": 1.26, "segregation_energy_eV": 0.0}}, {"form": "in place of Rh, on the plane (the roomiest site)", "such_places_per_nm2": 6.19, "r²SCAN": {"site_without_the_guest": {"neighbours": "12 Rh at a mean 2.81 Å", "Voronoi_volume_A3": 16.2}, "guest_to_neighbours_A": {"Rh": [2.58, 2.58, 2.59, 2.61, 2.61, 2.62, 2.89, 2.96, 2.96, 2.97, 3.03, 3.03]}, "guest_Voronoi_volume_A3": 15.3, "largest_move_of_the_host_A": 0.11, "guest_Bader_charge_e": 0.55, "segregation_energy_eV": 0.46}}], "lowest_form": {"segregation_energy_eV": {"r²SCAN": -0.92, "PBEsol": -0.95, "RPBE": -0.88}, "agreement": "The methods agree on the sign. In r²SCAN, PBEsol and RPBE the boundary binds the guest. They span 0.07 eV, or 7% of the largest."}, "cohesion": {"method": "The cell is parted at the weakest cut that was found for the clean boundary (others may be as weak) by 13 Å of vacuum, with a dipole correction, and relaxed. The change in the work of separation is the guest's energy on the faces less that in its lowest form at the boundary (Rice and Wang's measure), so a positive one strengthens it and a negative one embrittles it. This is ideal brittle parting, with no plasticity, and it matters only as far as the guest gathers there. r²SCAN relaxed 3 of the potential's forms on the faces.", "lab_check": "This sort passed its lab check, of the sign of a guest's effect on cohesion in metals. Most of those measurements are loose, and the size of the change is unchecked.", "doubts": ["Some of these results are doubtful; see the notes after them."], "with_the_guest_in_its_lowest_form_on_or_just_under_either_face": {"form": "added, 0.5 Å beyond the outermost plane of a face", "r²SCAN": {"guest_to_neighbours_A": {"Rh": [2.37, 2.44, 2.44, 2.47, 2.54, 2.54]}, "largest_move_of_the_host_A": 0.13, "guest_Bader_charge_e": 0.62, "change_in_work_function_eV": 0.14, "segregation_energy_eV": -1.15}, "change_in_work_of_separation_eV_per_guest": {"r²SCAN": -0.23, "PBEsol": -0.25, "RPBE": -0.14}, "at_this_coverage": {"r²SCAN": {"J_m2": -0.05, "percent_of_the_clean_work": -1.1}}, "agreement": "The methods agree on the sign. In r²SCAN, PBEsol and RPBE it lowers the work of separation of the boundary. They span 0.11 eV, or 44% of the largest."}, "with_the_guest_left_where_that_cut_finds_it": {"form": "in place of Rh, 0.7 Å beneath the outermost plane of a face, though open to the vacuum", "r²SCAN": {"site_without_the_guest": {"neighbours": "9 Rh at a mean 2.66 Å"}, "guest_to_neighbours_A": {"Rh": [2.36, 2.37, 2.41, 2.47, 2.48, 2.55, 2.8, 2.81]}, "largest_move_of_the_host_A": 0.5, "guest_Bader_charge_e": 1.03, "change_in_work_function_eV": -0.06, "segregation_energy_eV": -0.65}, "change_in_work_of_separation_eV_per_guest": {"r²SCAN": 0.27, "PBEsol": 0.34, "RPBE": 0.26}, "at_this_coverage": {"r²SCAN": {"J_m2": 0.05, "percent_of_the_clean_work": 1.3}}, "agreement": "The methods agree on the sign. In r²SCAN, PBEsol and RPBE it raises the work of this parting, which isn't the easiest. They span 0.08 eV, or 24% of the largest."}, "notes_on_the_results": {"doubts": ["In r²SCAN, on the faces, the cell without the guest is magnetic, which may be an artefact."]}}, "structure": {"about": "The lowest form at the boundary, relaxed in r²SCAN, in Å, from the guest outwards. The boundary is normal to z.", "cell": [[9.502, -4.249, 0.0], [0.0, 8.498, 0.0], [0.0, 0.0, 26.248]], "atoms": "Si 0.00 0.00 0.00; Rh 0.00 0.04 -2.29; Rh 0.00 0.89 2.28; Rh -1.87 -0.84 1.36; Rh 1.88 -0.84 1.36; Rh -1.88 1.69 0.46; Rh 1.88 1.69 0.46; Rh 0.00 -2.53 0.49; Rh -1.91 -1.67 -1.31; Rh 1.92 -1.67 -1.31; Rh 0.00 2.60 -1.31; Rh 0.00 -1.68 3.09; Rh 0.00 3.40 1.41; Rh -3.81 -0.02 -0.12; Rh 3.81 -0.02 -0.12; Rh 0.00 -2.47 -3.11; Rh -1.90 1.77 -3.11; Rh 1.90 1.77 -3.11; Rh -1.90 0.02 3.96; Rh 1.90 0.02 3.96; Rh -1.90 2.56 3.09; Rh 1.90 2.56 3.09; Rh -1.88 -0.77 -4.00; Rh 1.88 -0.77 -4.00; Rh -1.90 -3.36 2.30; Rh 1.90 -3.36 2.30; Rh -3.79 0.88 2.30; Rh 3.79 0.88 2.30; Rh -3.80 0.06 -2.49; Rh 3.81 0.06 -2.49; Rh -3.80 -2.53 0.52; Rh 3.80 -2.53 0.52; Rh -1.91 4.23 -0.12; Rh 1.91 -4.27 -0.12; Rh -3.81 2.58 -1.30; Rh 0.00 0.94 -4.88; Rh 0.00 1.72 4.86; Rh -3.81 -1.69 3.12; Rh 3.81 -1.69 3.11; Rh 1.90 -4.20 -2.49; Rh -3.80 3.42 1.43; Rh 0.00 3.46 -4.03; Rh -1.90 4.30 -2.49; Rh -3.80 -2.48 -3.13; Rh 3.80 -2.48 -3.13; Rh 0.00 -0.84 5.63; Rh -1.90 -2.53 4.85; Rh 1.90 -2.53 4.85; Rh 0.00 -4.23 3.97; Rh 0.00 -1.61 -5.70; Rh -1.89 -3.30 -4.92; Rh 1.90 -3.30 -4.92; Rh -3.80 0.95 -4.92; Rh 3.80 0.95 -4.92; Rh -3.80 1.72 4.84; Rh 3.80 1.72 4.84; Rh 3.81 -5.08 1.43; Rh -3.80 3.47 -4.04; Rh -1.90 2.63 -5.70; Rh 1.90 2.63 -5.70; Rh -1.89 0.08 -6.57; Rh 1.90 0.08 -6.57; Rh -1.90 0.85 6.52; Rh 1.91 0.85 6.52; Rh -1.90 3.40 5.63; Rh -3.80 -0.84 5.64; Rh 3.80 -0.84 5.64; Rh 3.80 -4.23 3.98; Rh -3.80 4.27 3.98; Rh -3.79 -1.62 -5.71; Rh 3.79 -1.62 -5.71; Rh 3.82 -5.92 -1.30; Rh 0.00 -3.40 6.52; Rh 3.80 -5.02 -4.04; Rh 0.00 1.78 -7.45; Rh 0.00 -4.17 -6.58; Rh 0.00 2.55 7.39; Rh -1.90 -1.69 7.39; Rh 1.90 -1.69 7.39; Rh 1.90 -5.09 5.63; Rh -1.90 -2.47 -7.47; Rh 1.90 -2.47 -7.47; Rh 0.00 -0.01 8.19; Rh 3.80 -3.40 6.53; Rh 0.00 -0.78 -8.25; Rh -3.80 1.78 -7.46; Rh 3.81 1.78 -7.46; Rh 3.80 -4.16 -6.59; Rh -3.80 2.55 7.39; Rh -3.80 4.33 -6.59; Rh -3.80 -0.01 8.19; Rh 3.80 -0.01 8.19; Rh -3.80 5.10 6.53; Rh -3.80 -0.78 -8.25; Rh 3.80 -0.78 -8.25; Rh -1.90 3.47 -8.25; Rh -1.90 0.91 -9.13; Rh 1.90 0.91 -9.13; Rh -1.90 4.24 8.19; Rh 1.90 -4.26 8.19; Rh 0.00 -2.54 9.08; Rh -1.90 1.71 9.08; Rh 1.90 1.71 9.08; Rh 0.00 -3.34 -9.13; Rh 1.90 -5.03 -8.25; Rh -3.80 -2.53 9.08; Rh 3.80 -2.53 9.08; Rh -1.90 -0.84 9.99; Rh 1.90 -0.84 9.99; Rh 3.80 -5.94 7.39; Rh -1.90 -1.63 -10.01; Rh 1.90 -1.63 -10.01; Rh 0.00 2.61 -10.00; Rh 3.80 -3.34 -9.14; Rh 0.00 3.41 9.99; Rh 0.00 0.88 10.64; Rh 0.00 0.05 -10.81; Rh -3.80 2.62 -10.00; Rh -3.80 5.16 -9.14; Rh -3.80 3.41 9.99; Rh -1.90 -3.37 10.64; Rh 1.90 -3.37 10.64; Rh -3.80 0.88 10.64; Rh 3.80 0.88 10.64; Rh -3.80 0.05 -10.81; Rh 3.80 0.05 -10.81; Rh 1.90 -4.20 -10.81; Rh -1.90 4.30 -10.81; Rh 3.80 -5.08 9.99; Rh 0.00 -1.64 11.82; Rh 0.00 -2.48 -11.69; Rh -1.90 1.77 -11.69; Rh 1.90 1.77 -11.69; Rh 3.80 -5.88 -10.00; Rh -1.90 2.61 11.82; Rh 1.90 2.61 11.82; Rh -3.80 -1.64 11.82; Rh 3.80 -1.64 11.82; Rh -3.80 -2.48 -11.69; Rh 3.80 -2.48 -11.69; Rh -1.90 -0.78 -12.60; Rh 1.90 -0.78 -12.60; Rh 0.00 0.95 13.00; Rh 0.00 3.47 -12.60; Rh -1.90 -3.30 13.00; Rh 1.90 -3.30 13.00; Rh -3.80 0.95 13.00; Rh 3.80 0.95 13.00; Rh -3.80 3.47 -12.60; Rh 3.80 -5.03 -12.60"}, "run_times": ["relaxations with the learned potential PET-MAD, which propose the guest's sites, 3 runs (108 to 150 atoms): 167 to 373 s each on 16 vCPUs (AMD EPYC).", "r²SCAN relaxation, 3 runs (108 to 109 atoms): 100 to 210 s each on 8 vCPUs (AMD EPYC).", "r²SCAN single point, with a search for lower electronic states, in the DFT code, 10 runs (108 to 151 atoms): 33 to 332 s each on one H200.", "PBEsol stresses of the perfect crystal, for its lattice, in the DFT code (1 atoms): 6 s on 16 vCPUs (AMD EPYC).", "PBEsol single point, with a search for lower electronic states, in the DFT code, 2 runs (108 atoms): 144 to 191 s each on 8 vCPUs (AMD EPYC).", "RPBE stresses of the perfect crystal, for its lattice, in the DFT code (1 atoms): 5 s on 16 vCPUs (AMD EPYC).", "RPBE single point, with a search for lower electronic states, in the DFT code, 2 runs (108 atoms): 247 to 358 s each on 8 vCPUs (AMD EPYC).", "r²SCAN relaxation, 11 runs (150 to 151 atoms): 11 to 87 s each on one H200.", "r²SCAN relaxation, 4 runs (150 to 151 atoms): 12 to 36 s each on one H100.", "r²SCAN single point, with a search for lower electronic states, in the DFT code, 4 runs (150 to 151 atoms): 58 to 241 s each on one H100.", "PBEsol single point, with a search for lower electronic states, in the DFT code, 2 runs (150 atoms): 620 to 1,067 s each on 16 vCPUs (AMD EPYC, Intel Xeon).", "RPBE single point, with a search for lower electronic states, in the DFT code, 2 runs (150 atoms): 657 to 758 s each on 16 vCPUs (AMD EPYC).", "r²SCAN relaxation (150 atoms): 1,570 s on 16 vCPUs (AMD EPYC).", "PBEsol single point, with a search for lower electronic states, in the DFT code, 2 runs (150 to 151 atoms): 38 to 40 s each on one H200.", "RPBE single point, with a search for lower electronic states, in the DFT code, 2 runs (150 to 151 atoms): 35 to 44 s each on one H200.", "PBEsol single point, with a search for lower electronic states, in the DFT code (150 atoms): 44 s on one H100.", "RPBE single point, with a search for lower electronic states, in the DFT code (150 atoms): 46 s on one H100."]}